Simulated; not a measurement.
{"film": "amorphous In–Ga–Zn oxide (In:Ga:Zn = 2:3:1)", "defect": "one F in place of an O", "series": "F atoms in place of O in amorphous In–Ga–Zn oxide (In:Ga:Zn = 2:3:1), from site to site", "method": "Plane-wave PAW DFT in our DFT code, at the one k-point (¼, ¼, ¼) and at the film's own fixed lattice. r²SCAN found the structures, with the middle of a smooth cutoff at 330 eV in the searches and then at 540 eV. HSE06, DD-PBE0 and HISS are single points at those structures, at 510 eV. DD-PBE0 has 1/ε∞ = 0.282 of exact exchange, by the film's calculated ε∞, and HISS is a double range-separated hybrid. An even number of electrons was relaxed without spin, and then tested for a lower magnetic state in r²SCAN, but not in the hybrids. \"HSE06, relaxed\" is no single point, but has each structure converged again in HSE06. At each charge DFT relaxed starting structures about the site. Where a first round of those gave a form of the wanted sort, with an even number of electrons, a learned potential proposed more. The lowest form of that sort was taken, which needn't be the lowest in the cell. Where hops were searched, it then settled, step by step, into any lower minimum that it reaches with its charge kept, either over less than 0.2 eV or, if that minimum is no hop away, by a way no higher than its lowest hop. The film wasn't annealed about it. At +1 it's the ion F⁻ at the chosen O's site, or within 2.5 Å of it. At −1, r²SCAN searched for a form that traps two further electrons on metals, of which one lies within 4.2 Å of that site or of the ion. Where there is none, or the level (+1/−1) lies over the conduction edge, it's a shallow donor as far as this search shows, and any such trap is at most metastable. Its starts had the ion at or beside its site, so that form and level are for an ion that has had no time to diffuse away. Parting into a neutral vacancy and a distant ion is often lower, and is estimated apart, where both were calculated. That adds the vacancy's formation energy to that of the added ion that is its cell's lowest in r²SCAN, with no interaction or barrier. Charge 0 wasn't searched, since all three traps of one electron that we tested gave it to the band in a larger cell. A hop moves the defect by over 1.5 Å, or changes which anions are bonded to each other. It keeps its charge all the way, and in r²SCAN has a barrier back of at least 0.15 eV. Ways on which the charge leaves for a band weren't aimed at, and don't count. A move of under 2.5 Å counts only if the ion both loses a metal and gains one. Changing places with an O was hardly searched. A hop may only cross the void that it's in, and leaving that can take several times as much, so the lowest doesn't show how mobile it is. Its hops were aimed at places between the film's atoms. Most leave its own site vacant, though an O may move in. Those by way of a second vacancy, which may be far lower, weren't searched. A hop's barrier is r²SCAN's highest saddle over the start, with no zero-point energy or correction for images. Where it has several, those within 0.1 eV of that one were tested too, and some lower ones, as where its prefactor is large. Its rate adds the waiting time over any of them that lengthens the wait by a quarter or more in some method. An untested one may still be the slowest. A rate is along that one way, and counts no time in any minimum but the start. A hop's end may fall further. A single hop may be undone, so these aren't the activation energies of diffusion. Climbing-image nudged elastic bands (NEBs) ran towards the likeliest neighbouring minima. A saddle was sought at each hump, and any that converged was relaxed down both sides, until saddles, or NEBs with no hump, joined the two ends, or a few rounds had run. The lowest hops found are given, with each sort of end in turn. Rates are from harmonic transition-state theory with quantum modes and no thermal expansion, times Skodje and Truhlar's tunnelling factor for a parabolic barrier. A prefactor is one saddle's rate divided by exp(−barrier/kT), so it includes the zero-point energy, which the barrier leaves out. Every method's rate has r²SCAN's prefactor, in which any other mode within 15 cm⁻¹ of zero counts as 15. The modes are the whole cell's, at the lower cutoff. Structures and charges are r²SCAN's. A way that was still unjoined after a few rounds of NEBs was dropped, unless those put it under every joined hop, in which case more were run. In, Ga and Zn count as bonded to O, F or N within 2.65, 2.35 and 2.5 Å, and to Cl within 0.35 more. Two anions are bonded within 2.1 Å, or 2.3 with Cl. A metal's count of O leaves out an added O₂. Its bond to O is broken or made if it passes that length by 0.15 Å on both sides.", "film's_making": "The film is modelled by 8 cubic, periodic and stoichiometric cells of 174 atoms, with no surface and no hydrogen of their own. A learned potential cooled each from a melt, at 10 K/ps from 1,900 to 700 K, at no pressure. r²SCAN relaxed the cells to zero pressure, though a cube keeps a shear stress of about 1 GPa, and aged them: it put a vacancy (neutral, and +2) or a proton at each O, or a hydride beside each metal atom, relaxed, undid that and relaxed again, and kept any form that was over 0.04 eV lower with no O–O or metal–metal bond. A wider search can still find lower ones. A sputtered or ALD film isn't made so, and its structure may differ.", "known_errors": "At 14 sites of seven such defects in two compositions, r²SCAN's search was repeated with about twice the starts and paths. Two, of F and Cl in an O's place, found lower starts and hadn't ended. Of the others' 14 lowest barriers, eight stayed within 0.05 eV, and six fell, by 3 to 23%, so a lower hop is often missed. Converged again in cells four times as large, in r²SCAN at the lower cutoff, 13 barriers moved by 0.06 eV (root mean square; 4% of their mean), and one of them by about 20%. Another, which moves 26 atoms, didn't converge there. At the same structures, 94 r²SCAN barriers, none of them O₂'s, differed in VASP by 0.05 eV (root mean square; 4% of their mean), and the oxide ion's by 9%. Against the RPA at the same structures, 131 barriers of F, Cl, N₂ and the oxide ion differed by 8% in r²SCAN, 4% in HSE06, 5% in DD-PBE0 and 14% in HISS (root mean squares, over their mean of 1.3 eV). These defects' prefactors weren't tested, and nor was the harmonic approximation.", "lab_check": "We know of no measured barrier or rate that is surely this defect's, so these values are unchecked.", "cell": {"atoms": "In24 Ga36 Zn12 O102", "side_Å": 12.92, "film's_density_g/cm³": 5.81}, "site": "cell 8, site 137 (In2Ga2), an O that was chosen at random, apart from its cell's others", "charges": [{"charge": "+1", "start": {"it_is": "a fluoride ion", "its_anions": [{"atom": "F", "its_metals_(and_how_many_O_each_has)": "Ga at 1.98 Å (4 O), In at 2.28 Å (4 O), In at 2.56 Å (5 O)", "Bader_charge_e": -0.81}]}, "search": "18 relaxations at neighbouring places, 12 NEBs and 19 saddles, some of which may be the same", "hops": [{"hop": "F moves to another place", "its_move_Å": 2.48, "its_metals": {"kept": "InGa", "lost": "In", "gained": "In"}, "from_its_site_at_the_start_and_the_end_Å": [0.5, 2.5], "an_O_ends_within_1_Å_of_where_it_was": false, "saddles_on_the_way": 1, "film's_change": {"furthest_move": "F by 2.48 Å", "move_over_0.5_Å": "1 F, 4 O and 2 In", "bonds_broken": "1 In–O and 3 Ga–O", "bonds_made": "2 In–O and 2 Ga–O"}, "saddle": {"its_unstable_mode_moves_most": "F", "its_anions": [{"atom": "F", "its_metals_(and_how_many_O_each_has)": "Ga at 1.80 Å (3 O), In at 2.17 Å (4 O)", "Bader_charge_e": -0.79}], "atoms_within_3.5_Å_of_the_moving_F_xyz": "F 0.00 0.00 0.00; Ga -1.33 0.11 -1.20; In 2.07 0.41 0.52; O -1.65 -1.55 1.00; O 1.26 -0.61 2.15; O 1.21 2.29 0.19; O 2.30 -0.60 -1.30; O -0.35 1.20 -2.41; O -1.52 -1.58 -1.83; In 0.21 -2.47 1.43; O -2.75 0.97 -0.51; Ga 0.73 2.56 -1.56; Ga -2.56 -0.62 2.27", "imaginary_wavenumber_cm⁻¹": 85}, "end": {"it_is": "a fluoride ion", "its_anions": [{"atom": "F", "its_metals_(and_how_many_O_each_has)": "Ga at 1.90 Å (4 O), In at 2.41 Å (5 O), In at 2.41 Å (5 O)", "Bader_charge_e": -0.81}]}, "end_over_the_start_eV": {"r²SCAN": 0.53, "HSE06": 0.73, "DD-PBE0": 0.77, "HISS": 0.97, "HSE06, relaxed": 0.74}, "barrier_eV": {"r²SCAN": 0.96, "HSE06": 1.03, "DD-PBE0": 1.04, "HISS": 1.09, "HSE06, relaxed": 1.05}, "barrier's_range_across_methods": {"eV": 0.12, "percent_of_their_mean": 12}, "zero-point_change_eV": -0.04, "rates": {"100 °C": {"prefactor_THz": 120.0, "log10_of_the_rate_per_second": {"r²SCAN": 1.1, "HSE06": 0.1, "DD-PBE0": 0.1, "HISS": -0.6, "HSE06, relaxed": -0.1}, "range_in_decades": 1.7}, "250 °C": {"prefactor_THz": 110.0, "log10_of_the_rate_per_second": {"r²SCAN": 4.8, "HSE06": 4.1, "DD-PBE0": 4.1, "HISS": 3.6, "HSE06, relaxed": 4.0}, "range_in_decades": 1.2}, "400 °C": {"prefactor_THz": 110.0, "log10_of_the_rate_per_second": {"r²SCAN": 6.8, "HSE06": 6.3, "DD-PBE0": 6.3, "HISS": 5.9, "HSE06, relaxed": 6.2}, "range_in_decades": 0.9}}}], "barriers_of_the_other_hops_that_were_found,_in_r²SCAN_at_the_lower_cutoff_eV": [1.02, 3.25], "notes": ["r²SCAN's search also met a minimum 0.44 eV under the start, with the defect 3.0 Å away and 2 of the atoms moved by over 0.5 Å."]}], "note_on_the_runs": "A run of rough relaxations has up to four, with the time of all and the steps of the longest.", "run_times": ["rough r²SCAN relaxations of a search, in our DFT code, 5 runs (174 atoms): 282 to 2,922 s each on 4 vCPUs (AMD EPYC, AMD EPYC 9755, Intel Xeon).", "rough r²SCAN bands, with their saddles and descents, in our DFT code, 12 runs (174 atoms): 636 to 5,211 s each on 4 vCPUs (AMD EPYC, AMD EPYC 9755, Intel Xeon).", "r²SCAN saddle search and single point, in our DFT code (174 atoms): 372 s on 8 vCPUs (AMD EPYC 9755).", "single points in HSE06, DD-PBE0, HISS, with the search for lower states, in our DFT code, 2 runs (174 atoms): 40 to 51 s each on one H100.", "HSE06 saddle search and single point, in our DFT code (174 atoms): 32 s on one H100.", "r²SCAN relaxation and single point, in our DFT code (174 atoms): 315 s on 8 vCPUs (AMD EPYC 9755).", "HSE06 relaxation and single point, in our DFT code (174 atoms): 27 s on one H100.", "the whole cell's rough r²SCAN force constants, by finite differences, in our DFT code, 2 runs (174 atoms): 233 to 255 s each on one H100."]}